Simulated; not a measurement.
{"material": "Fm-3m NaCl(100) on Ima2 Ba₂In₂O₅(100)", "family": "junctions of semiconductors and insulators", "design": {"substrate": "Ba2In2O5", "film": "NaCl", "fit": 1}, "method": "One abrupt interface between two stoichiometric slabs in vacuum, at 0 K, with the film strained to the substrate. Indices are on the axes of each space group's standard setting. Each crystal was relaxed beforehand in r²SCAN+rVV10 in VASP. The learned potential PET-MAD ranked its faces and endings, and with D3 chose the arrangement, and but for magnetic metals and some other magnets set the film's thinning and inner displacements and each slab's far face, which DFT holds as they are. r²SCAN+rVV10 in our DFT code (PAW, 480 eV, dipole correction) relaxed up to 6 Å on each side of the interface, and the same atoms of each slab alone, for up to three pairs of endings. The values are those of the pair with the highest work of separation less the cost of its two cuts, which is the potential's less what the bare slabs gain in DFT. Band edges are those of the unstrained bulk crystals in HSE06, plus any spin–orbit shift from r²SCAN in VASP, lined up by the atoms' potentials in each slab's middle, and followed to the interface along any field there.", "check_against_measurements": {"summary": "The valence offsets were compared with published measurements on 103 pairs, whatever face was measured, and the conduction offsets on 40, many of them derived from measured gaps. They were 0.91 and 0.93 eV off (root mean square). Half of the valence offsets were within 0.38 eV, but 19 missed by over 1 eV, and the worst by 3.9 eV. Sorted afterwards, those with a face that is said to be made neutral by a partly filled plane, or with a warning of a field, did no better than predicting no change, and those with a gap of over 6 eV were about 1.2 eV off. The work and the dipole are unchecked. About a fifth of the library was added after this comparison: most of its magnets, ordered alloys and semimetals, every crystal of over 24 atoms, and those with Pr, Nd or a noble gas.", "properties": {"valence offset": {"bar": "missed, with a mean error in a change of 0.92 eV, against a bar of 0.35 and 1.76 for predicting no change", "least_change_taken_as_resolved": "0.95 eV"}, "conduction offset": {"bar": "missed, with a mean error in a change of 0.70 eV, against a bar of 0.35 and 1.42 for predicting no change", "least_change_taken_as_resolved": "0.95 eV"}}}, "known_limit": "Our DFT code often warns that a k-mesh, which is shifted off Γ, lacks the crystal's symmetry. For 107 bulk crystals with that warning, the HSE06 gaps were within 0.1 eV of VASP's. Its effect on the slabs is untested.", "warnings": ["Nothing tests how far the two crystals would react in time, or whether this interface could be grown. Other faces, endings or oxygen contents can give very different values."], "caution": "Some of these results are doubtful; see the notes after them.", "substrate": {"formula": "Ba2In2O5", "space_group": "Ima2", "lattice_lengths_A": [16.691, 6.109, 5.96], "face": "(100)", "cells_in_the_ending": 1, "outer_planes_before_relaxing": "InO, O₂ at 1.9 Å, Ba₂ at 2.4 Å (the cut goes through a plane of In₂O₂, and leaves it partly filled, with InO)", "on_the_relaxed_bare_face": "each element's outermost atom lies at a depth of 0.0 Å for O, 0.1 Å for In and 2.3 Å for Ba", "hse06_gap_eV": 2.18, "r2scan_rvv10_gap_without_spin_orbit_coupling_eV": 1.34, "spin_orbit_coupling_included": true, "bare_ionisation_energy_eV": 5.67, "bare_electron_affinity_eV": 3.49}, "film": {"formula": "NaCl", "space_group": "Fm-3m", "lattice_lengths_A": [5.551, 5.551, 5.551], "face": "(100)", "cells_in_the_ending": 1, "outer_planes_before_relaxing": "NaCl, NaCl at 2.8 Å", "on_the_relaxed_bare_face": "each element's outermost atom lies at a depth of 0.0 Å for Cl and 0.1 Å for Na", "note": "The lattice lengths are the unstrained crystal's, and the bare levels the strained film's.", "hse06_gap_eV": 6.69, "r2scan_rvv10_gap_without_spin_orbit_coupling_eV": 6.02, "spin_orbit_coupling_included": false, "bare_ionisation_energy_eV": 7.58, "bare_electron_affinity_eV": 0.89}, "fit": "5 cells of NaCl(100) on 2 of Ba₂In₂O₅(100), with [031] along [01-1], in 72.8 Å² and 178 atoms; the film is strained by −1.6% and −4.0% in the plane and +1.3% along its normal", "values": {"valence_offset_eV": -1.14, "conduction_offset_eV": 3.37, "work_of_separation_J_per_m2": 0.45, "shortest_distance_across_A": 2.24, "interface_dipole_eV": 0.77, "alignment": "straddling (type I), with the lower conduction edge in Ba₂In₂O₅ and the higher valence edge in Ba₂In₂O₅"}, "standard_errors": {}, "definitions": {"valence_offset_eV": "The film's valence edge less the substrate's.", "conduction_offset_eV": "The film's conduction edge less the substrate's.", "work_of_separation_J_per_m2": "The energy to part the interface into two relaxed slabs, with the film still strained.", "shortest_distance_across_A": "The shortest distance between an atom of the substrate and one of the film.", "interface_dipole_eV": "How far joining raises the film's levels against the substrate's, from where a common vacuum level puts them."}, "search": ["the learned potential PET-MAD, with D3's dispersion, relaxed 32 placings, and has a work of separation of 0.53 J/m² for this one", "Ba₂In₂O₅ ends, before relaxing and in one cell of its face, in InO, O₂ at 1.9 Å, Ba₂ at 2.4 Å (the cut goes through a plane of In₂O₂, and leaves it partly filled, with InO)", "NaCl ends, before relaxing and in one cell of its face, in NaCl, NaCl at 2.8 Å"], "other_endings": [], "bonding": "shortest distance across 2.24 Å (Na–O, the film's atom first); contacts within 1.17 times their covalent radii and 0.7 Å of both atoms' shortest: Na–O 5.5 per nm² at 2.24–2.52 Å, Cl–In 2.7 per nm² at 2.50–2.70 Å, Cl–Ba 1.4 per nm² at 3.51 Å", "structure": {"cell_A": [[5.96, 6.109, 0.0], [-5.96, 6.109, 0.0], [0.0, 0.0, 60.48]], "symbols": "In O O O Ba Ba O O In In O O Ba Ba O O In In O O O O Ba Ba O O In In O O Ba Ba O O In In O O O O Ba Ba O O In In O O Ba Ba O O In O In O O O Ba Ba O O In In O O Ba Ba O O In In O O O O Ba Ba O O In In O O Ba Ba O O In In O O O O Ba Ba O O In In O O Ba Ba O O In O Na Cl Na Cl Na Cl Na Cl Na Cl Na Cl Na Cl Na Cl Na Cl Na Cl Na Cl Na Cl Na Cl Na Cl Na Cl Na Cl Na Cl Na Cl Na Cl Na Cl Na Cl Na Cl Na Cl Na Cl Na Cl Na Cl Na Cl Na Cl Na Cl Na Cl Na Cl Na Cl Na Cl Na Cl Na Cl", "substrate_atoms": 108, "positions_from_the_learned_potential_A": [[2.97, 5.39, 8.46], [3.0, 3.66, 7.76], [-3.03, 6.49, 10.05], [-0.18, 8.88, 10.53], [-0.02, 6.33, 10.86], [-2.91, 9.04, 10.74], [1.51, 4.61, 12.5], [4.45, 4.67, 12.54], [-3.01, 6.11, 12.81], [-0.02, 9.21, 12.58], [-4.48, 7.63, 12.77], [-1.54, 7.62, 12.83], [-0.0, 12.13, 14.5], [2.98, 3.14, 14.5], [2.82, 5.78, 14.96], [-0.16, 9.49, 14.96], [0.15, 2.68, 16.85], [-2.83, 6.49, 16.85], [-3.76, 8.36, 16.85], [-0.78, 6.91, 16.85], [-0.16, 9.49, 18.74], [2.82, 5.78, 18.74], [2.98, 3.14, 19.21], [-0.0, 12.13, 19.21], [-1.5, 7.61, 20.89], [1.48, 1.55, 20.89], [-0.03, 9.16, 21.03], [-3.01, 6.11, 21.03], [4.46, 4.61, 21.16], [1.48, 4.56, 21.16], [-2.98, 9.08, 22.84], [-0.0, 6.2, 22.84], [-0.16, 8.84, 23.31], [-3.14, 6.44, 23.31], [3.13, 5.73, 25.2], [0.15, 3.43, 25.2], [-0.78, 11.42, 25.2], [2.2, 3.86, 25.2], [-3.14, 6.44, 27.09], [-0.16, 8.84, 27.09], [-0.0, 6.2, 27.55], [-2.98, 9.08, 27.55], [1.5, 4.5, 29.21], [4.44, 4.6, 29.06], [-3.01, 6.09, 29.21], [-0.01, 9.16, 29.32], [1.47, 1.54, 29.56], [-1.55, 7.56, 29.49], [-0.06, 11.98, 31.31], [3.12, 3.23, 31.06], [3.27, 5.94, 31.51], [-0.12, 9.31, 31.41], [1.2, 2.73, 33.61], [3.02, 3.76, 33.67], [-2.99, 5.39, 8.46], [-2.96, 3.66, 7.76], [2.93, 6.49, 10.05], [-0.18, 2.77, 10.53], [-0.02, 0.22, 10.86], [3.05, 9.04, 10.74], [-4.45, 4.61, 12.5], [-1.51, 4.67, 12.54], [2.95, 6.11, 12.81], [-0.02, 3.1, 12.58], [1.48, 7.63, 12.77], [4.42, 7.62, 12.83], [-0.0, 6.02, 14.5], [-2.98, 3.14, 14.5], [-3.14, 5.78, 14.96], [-0.16, 3.38, 14.96], [0.15, 8.78, 16.85], [3.13, 6.49, 16.85], [2.2, 8.36, 16.85], [-0.78, 0.8, 16.85], [-0.16, 3.38, 18.74], [-3.14, 5.78, 18.74], [-2.98, 3.14, 19.21], [-0.0, 6.02, 19.21], [4.46, 7.61, 20.89], [1.48, 7.66, 20.89], [-0.03, 3.05, 21.03], [2.95, 6.11, 21.03], [-1.5, 4.61, 21.16], [1.48, 10.66, 21.16], [2.98, 9.08, 22.84], [-0.0, 0.09, 22.84], [-0.16, 2.73, 23.31], [2.82, 6.44, 23.31], [-2.83, 5.73, 25.2], [0.15, 9.54, 25.2], [-0.78, 5.31, 25.2], [-3.76, 3.86, 25.2], [2.82, 6.44, 27.09], [-0.16, 2.73, 27.09], [-0.0, 0.09, 27.55], [2.98, 9.08, 27.55], [-4.47, 4.62, 29.28], [-1.54, 4.58, 29.4], [2.94, 6.12, 29.37], [-0.04, 3.08, 29.27], [1.51, 7.66, 29.4], [-1.47, 1.56, 29.55], [-0.62, 6.74, 31.97], [2.62, 8.84, 31.51], [-4.35, 7.04, 32.9], [0.32, 4.51, 33.14], [2.23, 5.63, 33.3], [1.38, 7.45, 33.23], [4.54, 7.25, 52.6], [-2.61, 3.58, 52.72], [-2.6, 3.58, 49.87], [-0.22, 4.8, 49.84], [-3.81, 6.02, 47.04], [-2.61, 3.58, 47.04], [-2.61, 3.58, 44.23], [0.96, 8.47, 44.23], [-3.81, 6.02, 41.42], [-2.61, 3.58, 41.42], [-2.67, 3.61, 38.68], [-3.78, 6.03, 38.59], [-3.8, 5.97, 34.92], [-2.52, 3.47, 34.9], [-3.8, 6.02, 52.6], [0.97, 2.36, 52.72], [0.97, 2.36, 49.87], [3.35, 3.58, 49.84], [-0.23, 4.8, 47.04], [0.96, 2.36, 47.04], [0.96, 2.36, 44.23], [4.54, 7.24, 44.23], [-0.23, 4.8, 41.42], [0.96, 2.36, 41.42], [1.0, 2.35, 38.76], [-0.28, 4.77, 38.54], [-0.31, 4.84, 35.61], [0.91, 2.35, 36.06], [3.35, 3.58, 52.6], [2.16, 6.02, 52.72], [2.16, 6.03, 49.87], [4.54, 7.25, 49.84], [0.96, 8.47, 47.04], [2.15, 6.02, 47.04], [2.15, 6.02, 44.23], [-0.23, 4.8, 44.23], [0.96, 8.47, 41.42], [2.15, 6.02, 41.42], [2.11, 6.02, 38.71], [0.96, 8.47, 38.48], [0.96, 8.44, 35.22], [2.16, 5.98, 36.02], [0.96, 8.47, 52.6], [-0.23, 10.91, 52.72], [-0.22, 10.92, 49.87], [-3.8, 6.03, 49.84], [4.54, 7.24, 47.04], [-0.23, 10.91, 47.04], [-0.23, 10.91, 44.23], [3.35, 3.58, 44.23], [4.54, 7.24, 41.42], [-0.23, 10.91, 41.42], [-0.18, 10.93, 38.49], [4.52, 7.27, 38.65], [4.47, 7.25, 35.98], [-0.15, 11.03, 35.61], [-0.23, 4.8, 52.6], [-1.42, 7.25, 52.72], [-1.41, 7.25, 49.87], [0.97, 8.47, 49.84], [3.35, 3.58, 47.04], [-1.42, 7.24, 47.04], [-1.42, 7.24, 44.23], [-3.81, 6.02, 44.23], [3.35, 3.58, 41.42], [-1.42, 7.24, 41.42], [-1.41, 7.23, 38.47], [3.39, 3.59, 38.61], [-2.4, 9.68, 35.83], [-1.47, 7.19, 35.46]], "relaxed_positions_A": [[2.97, 5.39, 8.46], [3.0, 3.66, 7.76], [-3.03, 6.49, 10.05], [-0.18, 8.88, 10.53], [-0.02, 6.33, 10.86], [-2.91, 9.04, 10.74], [1.51, 4.61, 12.5], [4.45, 4.67, 12.54], [-3.01, 6.11, 12.81], [-0.02, 9.21, 12.58], [-4.48, 7.63, 12.77], [-1.54, 7.62, 12.83], [-0.0, 12.13, 14.5], [2.98, 3.14, 14.5], [2.82, 5.78, 14.96], [-0.16, 9.49, 14.96], [0.15, 2.68, 16.85], [-2.83, 6.49, 16.85], [-3.76, 8.36, 16.85], [-0.78, 6.91, 16.85], [-0.16, 9.49, 18.74], [2.82, 5.78, 18.74], [2.98, 3.14, 19.21], [-0.0, 12.13, 19.21], [-1.5, 7.61, 20.89], [1.48, 1.55, 20.89], [-0.03, 9.16, 21.03], [-3.01, 6.11, 21.03], [4.46, 4.61, 21.16], [1.48, 4.56, 21.16], [-2.98, 9.08, 22.84], [-0.0, 6.2, 22.84], [-0.16, 8.84, 23.31], [-3.14, 6.44, 23.31], [3.13, 5.73, 25.2], [0.15, 3.43, 25.2], [-0.78, 11.42, 25.2], [2.2, 3.86, 25.2], [-3.14, 6.44, 27.09], [-0.16, 8.84, 27.09], [-0.0, 6.2, 27.55], [-2.98, 9.08, 27.55], [1.46, 4.51, 29.3], [4.45, 4.61, 29.04], [-3.02, 6.1, 29.2], [-0.0, 9.19, 29.28], [1.48, 1.53, 29.57], [-1.54, 7.57, 29.4], [-0.07, 12.0, 31.31], [3.25, 3.14, 31.19], [3.22, 5.86, 31.51], [-0.08, 9.32, 31.36], [1.2, 2.71, 33.66], [3.01, 3.75, 33.75], [-2.99, 5.39, 8.46], [-2.96, 3.66, 7.76], [2.93, 6.49, 10.05], [-0.18, 2.77, 10.53], [-0.02, 0.22, 10.86], [3.05, 9.04, 10.74], [-4.45, 4.61, 12.5], [-1.51, 4.67, 12.54], [2.95, 6.11, 12.81], [-0.02, 3.1, 12.58], [1.48, 7.63, 12.77], [4.42, 7.62, 12.83], [-0.0, 6.02, 14.5], [-2.98, 3.14, 14.5], [-3.14, 5.78, 14.96], [-0.16, 3.38, 14.96], [0.15, 8.78, 16.85], [3.13, 6.49, 16.85], [2.2, 8.36, 16.85], [-0.78, 0.8, 16.85], [-0.16, 3.38, 18.74], [-3.14, 5.78, 18.74], [-2.98, 3.14, 19.21], [-0.0, 6.02, 19.21], [4.46, 7.61, 20.89], [1.48, 7.66, 20.89], [-0.03, 3.05, 21.03], [2.95, 6.11, 21.03], [-1.5, 4.61, 21.16], [1.48, 10.66, 21.16], [2.98, 9.08, 22.84], [-0.0, 0.09, 22.84], [-0.16, 2.73, 23.31], [2.82, 6.44, 23.31], [-2.83, 5.73, 25.2], [0.15, 9.54, 25.2], [-0.78, 5.31, 25.2], [-3.76, 3.86, 25.2], [2.82, 6.44, 27.09], [-0.16, 2.73, 27.09], [-0.0, 0.09, 27.55], [2.98, 9.08, 27.55], [-4.45, 4.61, 29.24], [-1.5, 4.62, 29.45], [2.96, 6.09, 29.38], [-0.03, 3.06, 29.28], [1.48, 7.61, 29.44], [-1.48, 1.57, 29.56], [-0.15, 6.42, 31.38], [2.62, 8.87, 31.55], [-4.4, 7.03, 32.92], [0.34, 4.48, 33.15], [2.26, 5.62, 33.39], [1.42, 7.42, 33.18], [4.54, 7.26, 52.69], [-2.61, 3.6, 52.81], [-2.61, 3.6, 49.96], [-0.23, 4.82, 49.93], [-3.81, 6.04, 47.13], [-2.62, 3.59, 47.13], [-2.62, 3.59, 44.32], [0.96, 8.48, 44.32], [-3.81, 6.04, 41.51], [-2.62, 3.59, 41.51], [-2.66, 3.62, 38.75], [-3.79, 6.05, 38.7], [-3.77, 5.98, 34.92], [-2.54, 3.45, 34.89], [-3.81, 6.04, 52.69], [0.96, 2.37, 52.81], [0.97, 2.38, 49.96], [3.35, 3.6, 49.93], [-0.23, 4.82, 47.13], [0.96, 2.37, 47.13], [0.96, 2.37, 44.32], [4.54, 7.26, 44.32], [-0.23, 4.82, 41.51], [0.96, 2.37, 41.51], [0.99, 2.36, 38.83], [-0.27, 4.77, 38.62], [-0.34, 4.88, 35.53], [0.88, 2.38, 36.12], [3.35, 3.6, 52.69], [2.15, 6.04, 52.81], [2.16, 6.04, 49.96], [4.54, 7.26, 49.93], [0.96, 8.48, 47.13], [2.15, 6.04, 47.13], [2.15, 6.04, 44.32], [-0.23, 4.82, 44.32], [0.96, 8.48, 41.51], [2.15, 6.04, 41.51], [2.1, 6.03, 38.78], [0.97, 8.48, 38.61], [0.85, 8.44, 35.09], [2.13, 6.01, 36.06], [0.96, 8.48, 52.69], [-0.23, 10.93, 52.81], [-0.22, 10.93, 49.96], [-3.8, 6.04, 49.93], [4.54, 7.26, 47.13], [-0.23, 10.92, 47.13], [-0.23, 10.92, 44.32], [3.34, 3.59, 44.32], [4.54, 7.26, 41.51], [-0.23, 10.92, 41.51], [-0.17, 10.93, 38.57], [4.52, 7.28, 38.73], [4.46, 7.27, 36.05], [-0.15, 11.04, 35.68], [-0.23, 4.82, 52.69], [-1.42, 7.26, 52.81], [-1.42, 7.27, 49.96], [0.97, 8.48, 49.93], [3.34, 3.59, 47.13], [-1.42, 7.26, 47.13], [-1.42, 7.26, 44.32], [-3.81, 6.04, 44.32], [3.34, 3.59, 41.51], [-1.42, 7.26, 41.51], [-1.41, 7.24, 38.55], [3.38, 3.61, 38.7], [-2.43, 9.69, 35.93], [-1.51, 7.21, 35.72]], "largest_force_eV_per_A": 0.061}, "notes_on_the_results": {"warnings": ["Ba₂In₂O₅'s bare levels, and so the dipole, are those of its partly filled plane, and may be far from a real surface's. So may the line-up, where the crystals hardly bond.", "The joined cell has rearranged, moving an atom of In in Ba₂In₂O₅ by 3.0 Å, and another search could end elsewhere.", "Alone, the slab of Ba₂In₂O₅ has rearranged, moving an atom of In by 3.3 Å. Its bare levels are that slab's, and the work is measured against it."]}, "run_times": ["structure search with the learned potential PET-MAD and D3 (178 atoms): 724 s on 16 vCPUs (AMD EPYC).", "r²SCAN+rVV10 potentials and edges of a bulk crystal in our DFT code, 2 runs (2 to 18 atoms): 4 to 17 s each on 16 vCPUs (AMD EPYC).", "HSE06 band edges of a bulk crystal in our DFT code (18 atoms): 14 s on 60 vCPUs (AMD EPYC).", "HSE06 band edges of a bulk crystal in our DFT code (2 atoms): 5 s on 16 vCPUs (Intel Xeon).", "r²SCAN+rVV10 relaxation of a slab in our DFT code, 3 runs (70 to 178 atoms): 33 to 691 s each on 16 vCPUs (Intel Xeon).", "r²SCAN+rVV10 single point of a slab in our DFT code (178 atoms): 224 s on 60 vCPUs (Intel Xeon).", "r²SCAN+rVV10 single point of a slab in our DFT code, 2 runs (70 to 108 atoms): 46 to 404 s each on 16 vCPUs (AMD EPYC, Intel Xeon)."]}